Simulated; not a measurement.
{"formula": "CaRhIr2B2", "space_group": "Cmmm", "property": "orbital make-up of the electronic states", "method": {"name": "r²SCAN, with Löwdin's projections of the states", "program": "our DFT code", "known_error": "In our tests on 61 crystals, our DFT code and VASP agreed within 0.05 eV on a centre and 1 point on a share nine times in ten, but another choice of orbitals often changes a share by 10 to 60% of itself, and typically moves a centre by 0.1 eV, or by 0.3 for an early metal's d and 0.7 for a metal's p."}, "notes": ["Our DFT code projects the states on free atoms' orbitals, made orthogonal by Löwdin's method, and our own script averages over energy, so counts and shares are approximate.", "A shell's centre is the mean energy of the middle 80% of its filled states, over all its element's atoms, and its marks are the means around their 10% and 90% points. Its count includes its share of the bonds, so a formally empty shell has one too.", "Energies are from the Fermi level, and states are counted down to −12 eV, or −17 for B 2p. A shell may have gaps between its marks, so its centre is a mean and needn't be a level. Weight in a distant band can pull a mark far out, and the centre too.", "Densities of states are of both spins, and are converged to about 5%, except beside narrow peaks and in dips. Those at the Fermi level are averaged over about 0.1 eV, so beside a steep edge they take in its tail.", "The rest of the states lies in shells that aren't named, such as most elements' outer s, or in no orbital, as between the atoms. Most metals' empty p shells aren't projected on, so their neighbours' counts and shares take in part of that weight.", "The empty d shell of Ca is projected on for the shares, and not for the counts.", "The d shell of Ca is wide enough to take in part of the neighbours' states, so its weight at the Fermi level can be too high.", "These states are calculated without spin–orbit coupling, which would split Ir 5d."], "values": {"filled_shells": {"Rh 4d": {"electrons_per_atom": 8.3, "centre_eV": -3.26, "lower_mark_eV": -6.3, "upper_mark_eV": -1.4}, "Ir 5d": {"electrons_per_atom": 8.0, "centre_eV": -3.63, "lower_mark_eV": -6.9, "upper_mark_eV": -1.4}, "B 2p": {"electrons_per_atom": 2.6, "centre_eV": -4.94, "lower_mark_eV": -7.7, "upper_mark_eV": -1.7}}, "states_at_the_fermi_level_per_eV_per_atom": 0.17, "mean_states_per_eV_per_atom_in_ranges_from_the_fermi_level": {"−1.5 to 0 eV": 0.39, "−0.3 to 0 eV": 0.17, "0 to 0.3 eV": 0.21, "0 to 1.5 eV": 0.3}, "shares_at_the_fermi_level_percent": {"Ir 5d": 32, "B 2p": 20, "Rh 4d": 19, "Ca 3d": 11, "the rest": 18}, "states_at_the_fermi_level_per_eV_per_atom_of_its_element": {"Ca 3d": 0.11, "Rh 4d": 0.2, "Ir 5d": 0.16, "B 2p": 0.1}}, "structure": {"cell": {"a": 5.606, "b": 9.66, "c": 2.92}, "sites": [["Ca", "2a", 0, 0, 0], ["Rh", "2c", 0.5, 0, 0.5], ["Ir", "4f", 0.25, 0.25, 0.5], ["B", "4i", 0, 0.3325, 0]], "relaxed_in": "r²SCAN", "starting_structure": "a guess, made by putting other elements into another crystal's structure, and relaxing or resizing it with learned potentials"}, "ground_state": {"method": "r²SCAN", "program": "our DFT code", "energy_above_hull_meV_per_atom": 14, "magnetic_order": "none"}, "notes_on_the_results": {"notes": ["Within 1.5 eV of the Fermi level the density of states, per eV and atom and averaged over about 0.1 eV, is highest (1.08) at the lower end of that range. Within 1.5 eV of the Fermi level it is lowest (0.16) at −0.05 eV."]}, "run_times": {"this_property": ["Our DFT code, r²SCAN single point with density of states, 2 runs (6 atoms, 768 k-points, 4,312-point k-mesh for the density of states): 14 s each on 16 vCPUs (AMD EPYC).", "Of these, the runs added for the analysis of the shells (methods run: r²SCAN) used 3.7 vCPU-minutes.", "Of these, the runs added for the analysis of the Fermi level (methods run: r²SCAN) used 3.7 vCPU-minutes.", "A calculation may also rest on runs that weren't added for it."]}}